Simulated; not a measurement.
{"reaction": "Ir(acac)(cod) + N2H4 → Ir(acac)(NH2)2(cod)", "what": "Oxidative addition in the gas: the metal inserts into the N–NH2 bond of N2H4.", "abbreviations": {"acac": "acetylacetonate, C5H7O2", "cod": "1,5-cyclooctadiene, C8H12"}, "about": "One reaction of two uncharged molecules in the gas. The first is a precursor for atomic layer or chemical vapour deposition, a fragment of one or the product of its earlier exchanges, and the other a co-reactant, etchant, by-product or radical that it may meet. Such reactions run where doses overlap, and are only analogues of those on a surface. The reaction was listed by rule, so the same pair may react faster in another way, and its molecules may never have been made. Each is taken as a monomer, though some, such as BH3 and many of Al's, dimerise. Formulas show which atoms are joined, and no multiple bonds.", "method": {"program": "PySCF 2.15.1, in Gaussian basis sets with density fitting. Elements beyond Kr have scalar-relativistic core potentials, and lighter ones no relativity.", "search": "The learned potential OrbMol-v2 searched each molecule's shapes, conformers and spins. It sought the path from random guesses with the bonds half made, and by drawing the free molecules together, and followed each saddle down on both sides. Isomers of one complex are taken to interconvert freely.", "structures": "The lowest few forms of each molecule and the lowest path's saddles were relaxed in ωB97X-D3(BJ), in def2-TZVP with def2-SVP on C and H. So were that path's intermediates, and the reactants' complex and the deepest one where the potential binds them by over 34 kJ/mol, in one whole spin. That functional also gave the harmonic vibrations (by finite differences), the dipoles, the Mayer bond orders and the Hirshfeld charges, whose free atoms are spherical, spin-restricted Hartree–Fock ones.", "energies": "Single points on those structures in def2-TZVPD, with no counterpoise correction. ωB97M-V is the main method, and each molecule has the spin that is lowest in it. Open shells are unrestricted, and so is a singlet saddle, pair's complex or molecule with a partly filled d shell, where ωB97X-D3(BJ) finds that lower. Those states were tested for stability only in that functional, from which the others start. The d⁰ molecules of Cr, Ru and Os were tested too, unless a doubt says otherwise, but are taken as open shells only where all four functionals prefer that by 8 kJ/mol or more, since exact exchange favours it. Other singlet molecules are restricted and untested. r²SCAN has no exact exchange, and usually puts barriers too low. Spin–orbit coupling is left out, but for the levels of free O, OH and halogen atoms, which are from separate first-order PBE0 runs in our DFT code.", "thermal_terms": "Ideal gases at 1 bar, of rigid rotors with unscaled harmonic vibrations, each in one conformer. The entropy of modes under about 100 cm⁻¹ is damped by Grimme's formula. All the methods share these terms.", "rates": "Transition-state theory from the free reactants over each saddle, with Eckart's tunnelling. That is in series with their meeting, as hard spheres 5 Å across, and with the products' parting, by detailed balance with such a meeting (or for a single product, with its falling apart at kT/h). They're forward rates, in the limit of high pressure, with any complex in a steady state. An error of 10 kJ/mol changes one eightfold at 300 °C. The shared entropies' error can be tenfold too, and isn't in the spread."}, "known_errors": ["Against measurements on small molecules, ωB97M-V missed three of our five marks. Its reaction enthalpies are off by 7 kJ/mol on average (8%) in 27 cases with no transition metal, which passed, and by 20 (24%) in 14 with one, which missed. Its 16 rates of abstraction are off threefold on average, which passed. Its 12 other rates are off twentyfold, and their changes between like cases by 106%, which missed. The worst are its only two of transition metals: Ti(NMe2)4 with NH3 is ten million times too slow, for no known reason, and Fe(CO)4 with H2, which changes spin, 20,000 times too fast. Its 20 activation energies are off by 7 kJ/mol (42%), which missed. In that order CCSD(T), which lacks that Ti case, is off by 6%, 16%, elevenfold, eightfold and 21%. Four more cases have no calculated rate. Nearly all the rates are of silanes and germanes, and none is of Mo, W, Ru, Rh or Ir, nor of an exchange between centres, a silylation, an addition to an oxo or a transfer of O.", "In 47 random cases with a rate, most of them small, a separate search from other random starts gave one over ten times higher in 1 (2%), by 300,000 times, and over ten times lower in 2.", "DFT refines only the potential's lowest saddle for a stage, unless that fails. "], "molecules": {"Ir(acac)(cod)": {"spin": "singlet", "charges_e": ["Ir +0.20"], "dipole_D": 1.87, "symmetry_number": 2}, "N2H4": {"spin": "singlet", "reacting_bonds": ["N–N 1.42 Å, order 1.08"], "charges_e": ["N -0.23"], "dipole_D": 2.04, "symmetry_number": 2}, "Ir(acac)(NH2)2(cod)": {"spin": "singlet", "reacting_bonds": ["Ir–N 2.03 Å, order 1.02", "Ir–N 2.05 Å, order 1.07"], "charges_e": ["Ir +0.38"], "dipole_D": 4.45, "symmetry_number": 1}}, "the_parted_bond_in_the_product": "N–N 2.70 Å, order 0.00", "reaction_enthalpy_at_298_K_kJ_mol": {"ωB97M-V": -37.2, "PW6B95-D3(BJ)": -25.1, "PBE0-D3(BJ)": -21.7, "r²SCAN-D4": -53.4, "range": "31.7 kJ/mol, 92% of their mean size", "signs": "agree"}, "of_which_zero_point_kJ_mol": 3.4, "reaction_entropy_at_298_K_J_mol_K": -175.9, "ωB97M-V_reaction_free_energy_at_1_bar_kJ_mol": {"100 °C": 28.4, "200 °C": 45.5, "300 °C": 62.3, "400 °C": 78.7}, "paths": [{"whole_spin": "singlet", "tries": 224, "path": "The lowest found. A lower one may exist.", "stages": [{"imaginary_mode_cm-1": "773i", "enthalpy_over_the_free_reactants_at_298_K_kJ_mol": {"ωB97M-V": 182.2, "PW6B95-D3(BJ)": 172.3, "PBE0-D3(BJ)": 169.2, "r²SCAN-D4": 133.2, "range": "49.0 kJ/mol, 30% of their mean size", "signs": "agree"}, "of_which_zero_point_kJ_mol": -3.6, "entropy_at_298_K_J_mol_K": -174.0, "parting": ["N–N 2.00 Å, order 0.56"], "forming": ["Ir–N 1.98 Å, order 0.82", "Ir–N 2.19 Å, order 0.56"], "charge_on_the_first_reactants_atoms_e": -0.11, "spin_on_them": -0.34, "structure_Å": "Ir 0.00 0.00 0.00; C 3.19 1.16 4.96; H 4.02 1.86 4.75; H 3.59 0.22 5.35; H 2.55 1.63 5.72; C 2.36 0.90 3.71; O 1.98 -0.26 3.49; C 2.09 2.04 2.86; H 2.69 2.94 3.04; C 1.14 2.10 1.86; C 1.08 3.30 0.95; H 1.21 2.97 -0.09; H 1.85 4.05 1.19; H 0.09 3.77 1.03; O 0.24 1.18 1.69; C 0.33 -0.56 -1.99; H 1.38 -0.86 -2.12; C -0.53 -1.51 -1.37; H -0.06 -2.46 -1.07; C -2.03 -1.60 -1.63; H -2.34 -2.65 -1.58; H -2.23 -1.28 -2.67; C -2.83 -0.76 -0.62; H -3.79 -0.42 -1.07; H -3.09 -1.39 0.24; C -2.04 0.42 -0.09; H -2.37 0.79 0.89; C -1.33 1.35 -0.92; H -1.19 2.35 -0.50; C -1.35 1.28 -2.44; H -1.34 2.30 -2.86; H -2.29 0.83 -2.79; C -0.13 0.50 -2.97; H 0.71 1.20 -3.11; H -0.33 0.05 -3.96; N 1.68 -0.84 0.64; H 2.08 -0.55 1.54; H 2.09 -1.69 0.29; N 0.05 -1.53 1.57; H 0.32 -2.50 1.42; H 0.46 -1.19 2.44"}], "lowest_complexes_found": [{"what": "the reactants' complex", "enthalpy_over_the_free_reactants_at_298_K_kJ_mol": {"ωB97M-V": -20.8, "PW6B95-D3(BJ)": -10.7, "PBE0-D3(BJ)": -17.3, "r²SCAN-D4": -19.9, "range": "10.1 kJ/mol, 59% of their mean size", "signs": "agree"}, "entropy_at_298_K_J_mol_K": -163.1, "parting": ["N–N 1.43 Å, order 1.06"], "forming": ["Ir–N 2.32 Å, order 0.32", "Ir–N 3.21 Å, order 0.02"], "charge_on_the_first_reactants_atoms_e": -0.18}]}], "rates": {"°C": [100, 200, 300, 400], "log10_rate_constant_cm3_per_molecule_and_s": {"ωB97M-V": [-40.9, -35.4, -31.7, -29.1], "PW6B95-D3(BJ)": [-39.5, -34.3, -30.8, -28.4], "PBE0-D3(BJ)": [-39.1, -33.9, -30.5, -28.1], "r²SCAN-D4": [-34.0, -30.0, -27.3, -25.3], "range": [6.9, 5.4, 4.4, 3.8]}, "ωB97M-V_log10_chance_per_collision": [-31.5, -26.0, -22.4, -19.9], "ωB97M-V_limited_at_300_°C_by": "a saddle", "ωB97M-V_tunnelling_factor_at_the_highest_saddle": [1.5, 1.3, 1.2, 1.1]}, "doubts": ["A single product has to lose its energy in collisions, so at a reactor's low pressure the rate can be far lower, or the product may fall apart in another way.", "Some of these results are doubtful; see the notes after them."], "notes_on_the_results": {"doubts": ["The singlet saddle mixes spins (⟨S²⟩ is 0.11 in ωB97M-V, for 0), so one determinant describes it poorly, and nothing was projected out."]}, "run_times": ["search over shapes, conformers and spins, with the learned potential OrbMol-v2, 2 runs (35 to 41 atoms): 185 to 206 s each on 16 vCPUs (AMD EPYC, Intel Xeon).", "ωB97X-D3(BJ) relaxations and vibrations, and single points in four functionals, in PySCF (35 atoms): 6,619 s on 16 vCPUs (AMD EPYC).", "search over shapes, conformers and spins, with the learned potential OrbMol-v2 (6 atoms): 16 s on 4 vCPUs (AMD EPYC).", "ωB97X-D3(BJ) relaxations and vibrations, and single points in four functionals, in PySCF (6 atoms): 35 s on 4 vCPUs (AMD EPYC).", "ωB97X-D3(BJ) relaxations and vibrations, and single points in four functionals, in PySCF (41 atoms): 10,200 s on 32 vCPUs (AMD EPYC).", "search for a reaction's path, with the learned potential OrbMol-v2, 2 runs (41 atoms): 3,600 to 4,094 s each on 16 vCPUs (AMD EPYC).", "ωB97X-D3(BJ) saddle search and vibrations, and single points in four functionals, in PySCF (41 atoms): 28,716 s on 32 vCPUs (AMD EPYC).", "ωB97X-D3(BJ) relaxation of a complex, its vibrations, and single points in four functionals, in PySCF (41 atoms): 10,142 s on 32 vCPUs (AMD EPYC)."]}